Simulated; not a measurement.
{"title": "Br dissolved in Ru, between its sites and at its vacancies", "series": ["Br in elemental metals, at vacancies", "Br in elemental metals, between the sites", "Light impurities in Ru, at vacancies", "Light impurities in Ru, between the sites"], "method": "Plane-wave PAW DFT in VASP 6.6.1, in a neutral periodic cell of the ideal crystal, of fixed size, with no spin–orbit coupling. The supercells have no spin, though PBEsol tested the guest's main structures for a moment. The learned potentials PET-OMat-S 1.0 and PET-MAD-S 1.6 proposed structures and shaped the optimiser's steps, and give none of the values. r²SCAN relaxed them with quicker settings: a coarse 3×3×2 k-mesh, a smearing of 0.2 eV, a cutoff of 400 eV, and softer PAW datasets, some with fewer semicore shells. Those also gave the guest's force constants, by central differences with the host held still. Its final energies are single points at 500 eV, with the recommended or harder datasets, on a 6×6×5 mesh in the coarse mesh's density (Harris's energy), extrapolated from a smearing of 0.1 eV to none. For those each structure was given any symmetry that it had within 0.1 Å, and stretched to those datasets' lattice, which was relaxed at 800 eV. r²SCAN+rVV10, PBEsol and RPBE gave single points at those structures on the coarse mesh, stretched to each one's own lattice (for r²SCAN+rVV10 only to first order, by the pressure), and take r²SCAN's correction for the mesh and its force constants. Each relaxed its own gases and elements.", "search": "Each potential relaxed the guest from starts all over the crystal and within 2.8 Å of each vacancy, and shook the lowest forms. r²SCAN screened the unlike low ones by single points, and relaxed the likeliest. A lower form can be missed, and the guest meets no other defect or guest. Twenty random cases were searched again, harder and from another seed but with the same potentials. They gave no lower interstitial, and one trap that was 0.04 eV lower. ", "definitions": "A solution energy is that of putting one guest atom in the crystal, in the lowest form found, and is positive where that costs energy. It's static unless it has the zero-point energies, of the guest and the gas alone. At a vacancy the guest may take the empty site or lie beside it, and the removed atom joins the host. A binding energy is that gained when an interstitial guest meets a vacancy that is already there. A solubility is the guests per host atom in equilibrium with 1 bar of each named gas, for an ideal gas and guests that don't meet. Above about −2 it only says how far the guest's activity must fall for the solution to be dilute, and any compound that the guest forms with the host would cap it. Values at a temperature count the guest's own harmonic vibrations and its equivalent places, but not the host's vibrations, expansion, melting or changes of phase, which can be worth a decade or two. A relaxation volume is the defect's swelling of the crystal at a fixed shape: the rise in the cell's pressure times its volume, over the bulk modulus for an even scaling of the perfect crystal. A free crystal's can differ much where the crystal is anisotropic or its atoms shift under pressure, and a small one even in sign. The strain energy is roughly what the even swelling would release, and hasn't been taken off.", "known_errors": "We found no sound measurement for this sort of guest and host, so these values are unchecked. In tests, a still finer mesh moved solution and binding energies by up to 0.07 eV (6%) in eight cases, harder datasets at 600 eV by up to 0.04 eV (1%) in six, and a self-consistent density moved five solution energies by up to 0.03 eV (1%). Seventeen metals' vacancies were within 3% of a second program's. The fine mesh's own correction can be 0.6 eV (20 to 60%), so the other methods, which borrow it, aren't wholly independent. The cell's size wasn't tested. Relaxation volumes come from the coarse mesh, and were up to 12% off for five interstitials, and probably about 20% for copper's vacancy, though one doubtful test gave 50%.", "doubts": ["Some of these results are doubtful; see the notes after them."], "host": {"name": "Ru", "structure": "hexagonal close-packed", "space_group": "P6_3/mmc (194)", "r²SCAN lattice constants, Å": [2.708, 2.708, 4.268], "r²SCAN bulk modulus, under a uniform stretch with no relaxation, GPa": 339, "supercell": "96 sites, about 11 Å or more from their images"}, "forms": {"as an interstitial": {"solution energy, eV": {"from Br₂ gas": {"static": {"r²SCAN": 9.48, "r²SCAN+rVV10": 9.48, "PBEsol": 9.37, "RPBE": 9.31}, "with zero-point energies": {"r²SCAN": 9.54, "r²SCAN+rVV10": 9.54, "PBEsol": 9.43, "RPBE": 9.36}}, "from HBr, leaving H₂": {"static": {"r²SCAN": 10.02, "r²SCAN+rVV10": 10.02, "PBEsol": 9.9, "RPBE": 9.79}, "with zero-point energies": {"r²SCAN": 10.06, "r²SCAN+rVV10": 10.05, "PBEsol": 9.94, "RPBE": 9.82}}}, "agreement": "r²SCAN, r²SCAN+rVV10, PBEsol and RPBE put the static solution energy from Br₂ gas from 9.31 to 9.48 eV, a spread of 2% of r²SCAN's value.", "log₁₀ of the solubility in this form": {"under Br₂": {"100 °C": {"r²SCAN": -133.8, "r²SCAN+rVV10": -133.8, "PBEsol": -132.3, "RPBE": -131.5}, "400 °C": {"r²SCAN": -76.5, "r²SCAN+rVV10": -76.5, "PBEsol": -75.7, "RPBE": -75.2}, "800 °C": {"r²SCAN": -49.9, "r²SCAN+rVV10": -49.9, "PBEsol": -49.4, "RPBE": -49.1}}, "under HBr and H₂": {"100 °C": {"r²SCAN": -141.5, "r²SCAN+rVV10": -141.4, "PBEsol": -139.9, "RPBE": -138.4}, "400 °C": {"r²SCAN": -81.0, "r²SCAN+rVV10": -80.9, "PBEsol": -80.1, "RPBE": -79.2}, "800 °C": {"r²SCAN": -52.8, "r²SCAN+rVV10": -52.8, "PBEsol": -52.3, "RPBE": -51.7}}}, "r²SCAN's lowest form": {"form": "The guest lies 1.47 Å from the nearest site, which is one of Ru.", "guest's nearest atoms' distances, Å": {"Ru": [2.14, 2.16, 2.16, 2.16]}, "guest's Bader charge, e": -0.15, "guest's Bader volume, Å³": 12.7, "quanta of the guest's vibrations, meV": [40, 40, 47], "relaxation volume, Å³": 27.2, "strain energy of the fixed cell, eV": 0.6, "atoms around the guest (x y z from it, Å)": "Ru 0.00 0.00 -2.14; Ru 1.71 -0.99 0.88; Ru -1.71 -0.99 0.88; Ru 0.00 1.98 0.88; Ru 0.00 0.00 2.81; Ru 2.72 -0.01 -1.51; Ru -2.72 -0.01 -1.51; Ru -1.35 2.36 -1.51; Ru 1.35 2.36 -1.51; Ru 1.37 -2.35 -1.51; Ru -1.37 -2.35 -1.51; Ru 2.70 1.56 0.66; Ru -2.70 1.56 0.66; Ru 0.00 -3.12 0.66"}}, "at a vacancy": {"lone vacancy's formation energy, eV": {"r²SCAN": 2.8, "r²SCAN+rVV10": 2.97, "PBEsol": 3.03, "RPBE": 2.64}, "solution energy, with the making of the vacancy, eV": {"from Br₂ gas": {"static": {"r²SCAN": 4.07, "r²SCAN+rVV10": 3.91, "PBEsol": 3.61, "RPBE": 4.13}, "with zero-point energies": {"r²SCAN": 4.08, "r²SCAN+rVV10": 3.92, "PBEsol": 3.61, "RPBE": 4.14}}, "from HBr, leaving H₂": {"static": {"r²SCAN": 4.61, "r²SCAN+rVV10": 4.45, "PBEsol": 4.14, "RPBE": 4.6}, "with zero-point energies": {"r²SCAN": 4.6, "r²SCAN+rVV10": 4.44, "PBEsol": 4.13, "RPBE": 4.6}}}, "binding energy, eV": {"static": {"r²SCAN": 8.22, "r²SCAN+rVV10": 8.54, "PBEsol": 8.8, "RPBE": 7.82}, "with zero-point energies": {"r²SCAN": 8.26, "r²SCAN+rVV10": 8.58, "PBEsol": 8.84, "RPBE": 7.86}}, "agreement": "r²SCAN, r²SCAN+rVV10, PBEsol and RPBE put the static binding energy from 7.82 to 8.80 eV, a spread of 12% of r²SCAN's value.", "log₁₀ of the vacancies per host atom that would trap half of the guests": {"100 °C": {"r²SCAN": -112.7, "r²SCAN+rVV10": -117.0, "PBEsol": -120.5, "RPBE": -107.3}, "400 °C": {"r²SCAN": -63.2, "r²SCAN+rVV10": -65.6, "PBEsol": -67.5, "RPBE": -60.2}, "800 °C": {"r²SCAN": -40.2, "r²SCAN+rVV10": -41.7, "PBEsol": -43.0, "RPBE": -38.4}}, "log₁₀ of the solubility in this form, with vacancies in equilibrium": {"under Br₂": {"100 °C": {"r²SCAN": -59.0, "r²SCAN+rVV10": -56.9, "PBEsol": -52.8, "RPBE": -59.8}, "400 °C": {"r²SCAN": -34.3, "r²SCAN+rVV10": -33.2, "PBEsol": -30.9, "RPBE": -34.8}, "800 °C": {"r²SCAN": -22.8, "r²SCAN+rVV10": -22.1, "PBEsol": -20.6, "RPBE": -23.1}}, "under HBr and H₂": {"100 °C": {"r²SCAN": -66.7, "r²SCAN+rVV10": -64.5, "PBEsol": -60.3, "RPBE": -66.7}, "400 °C": {"r²SCAN": -38.8, "r²SCAN+rVV10": -37.6, "PBEsol": -35.2, "RPBE": -38.8}, "800 °C": {"r²SCAN": -25.8, "r²SCAN+rVV10": -25.0, "PBEsol": -23.5, "RPBE": -25.8}}}, "in r²SCAN": {"form": "The guest is on a site of Ru, 0.26 Å from its centre.", "guest's nearest atoms' distances, Å": {"Ru": [2.52, 2.52, 2.52, 2.79, 2.79, 2.79, 2.79, 2.79, 2.79, 2.91, 2.91, 2.91]}, "guest's Bader charge, e": -0.27, "guest's Bader volume, Å³": 15.1, "quanta of the guest's vibrations, meV": [11, 11, 15], "relaxation volume, Å³": 5.6, "strain energy of the fixed cell, eV": 0.03, "atoms around the guest (x y z from it, Å)": "Ru 1.40 -0.81 -1.93; Ru -1.40 -0.81 -1.93; Ru 0.00 1.62 -1.93; Ru 2.78 0.00 0.27; Ru -2.78 0.00 0.27; Ru -1.39 2.40 0.27; Ru 1.39 2.40 0.27; Ru 1.39 -2.41 0.27; Ru -1.39 -2.41 0.27; Ru 1.37 -0.79 2.44; Ru -1.37 -0.79 2.44; Ru 0.00 1.58 2.44"}}}, "notes_on_the_results": {"doubts": ["The fixed cell holds 0.60 eV of strain with the lowest interstitial, and in a larger one its energy would probably be lower by half of that or more."]}, "run_times": ["a perfect crystal, relaxed in r²SCAN in VASP, 3 runs (2 atoms): 57 to 216 s each on 32 vCPUs (AMD EPYC, Intel Xeon).", "a perfect crystal, relaxed in PBEsol in VASP, 2 runs (2 atoms): 61 to 92 s each on 32 vCPUs (AMD EPYC).", "a perfect crystal, relaxed in RPBE in VASP, 2 runs (2 atoms): 104 to 131 s each on 32 vCPUs (AMD EPYC).", "a perfect crystal, relaxed in r²SCAN+rVV10 in VASP, 2 runs (2 atoms): 146 to 169 s each on 32 vCPUs (AMD EPYC, Intel Xeon).", "a reference gas, relaxed in r²SCAN in VASP, with its vibrations, 3 runs (2 atoms): 171 to 225 s each on 16 vCPUs (AMD EPYC).", "a reference gas, relaxed in PBEsol in VASP, with its vibrations, 3 runs (2 atoms): 78 to 195 s each on 16 vCPUs (AMD EPYC).", "a reference gas, relaxed in RPBE in VASP, with its vibrations, 3 runs (2 atoms): 80 to 177 s each on 16 vCPUs (AMD EPYC).", "a reference gas, relaxed in r²SCAN+rVV10 in VASP, with its vibrations, 3 runs (2 atoms): 389 to 766 s each on 16 vCPUs (AMD EPYC).", "single points in r²SCAN and r²SCAN+rVV10 in VASP, with Bader charges by critic2, and r²SCAN's levels on the fine mesh, 6 runs (95 to 97 atoms): 4,371 to 13,683 s each on 32 vCPUs (AMD EPYC, Intel Xeon).", "a PBEsol single point in VASP, on the coarse mesh, 6 runs (95 to 97 atoms): 1,315 to 2,207 s each on 16 vCPUs (AMD EPYC, Intel Xeon).", "a RPBE single point in VASP, on the coarse mesh, 6 runs (95 to 97 atoms): 1,550 to 2,574 s each on 16 vCPUs (AMD EPYC, Intel Xeon).", "a search for forms and paths with the learned potential PET-OMat-S 1.0, which only proposes structures (97 atoms): 617 s on 8 vCPUs (AMD EPYC).", "a search for forms and paths with the learned potential PET-MAD-S 1.6, which only proposes structures (97 atoms): 709 s on 8 vCPUs (AMD EPYC).", "the choice of the next runs, with any further paths from the learned potential PET-OMat-S 1.0, 3 runs: 2 s each on 4 vCPUs (AMD EPYC, Intel Xeon).", "a r²SCAN single point in VASP, to screen a proposed structure, 8 runs (97 atoms): 843 to 1,890 s each on 16 vCPUs (AMD EPYC, Intel Xeon).", "a r²SCAN relaxation in VASP, with the guest's force constants, 3 runs (96 to 97 atoms): 4,064 to 7,375 s each on 32 vCPUs (AMD EPYC, Intel Xeon).", "a r²SCAN search for a saddle in VASP, with the guest's force constants and a descent to its ends, 2 runs (97 atoms): 8,517 to 8,908 s each on 32 vCPUs (AMD EPYC).", "PBEsol single points in VASP, with and without spin, 3 runs (96 to 97 atoms): 2,139 to 3,962 s each on 16 vCPUs (Intel Xeon).", "a search for single sites' forms with the learned potential PET-MAD-S 1.6, which only proposes structures (95 atoms): 190 s on 4 vCPUs (AMD EPYC).", "a search for single sites' forms with the learned potential PET-OMat-S 1.0, which only proposes structures (95 atoms): 109 s on 4 vCPUs (AMD EPYC).", "a r²SCAN relaxation in VASP (95 atoms): 1,667 s on 32 vCPUs (AMD EPYC).", "a search for the guest's forms at a vacancy with the learned potential PET-OMat-S 1.0, which only proposes structures (96 atoms): 124 s on 8 vCPUs (AMD EPYC).", "a search for the guest's forms at a vacancy with the learned potential PET-MAD-S 1.6, which only proposes structures (96 atoms): 251 s on 8 vCPUs (AMD EPYC)."]}